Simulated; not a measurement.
{"material": "P6₃/m Sr₃GaN₃(0001) on R-3m Cs₂O(0001)", "family": "junctions of semiconductors and insulators", "design": {"substrate": "Cs2O", "film": "Sr3GaN3", "fit": 1}, "method": "One abrupt interface between two stoichiometric slabs in vacuum, at 0 K, with the film strained to the substrate. Indices are on the axes of each space group's standard setting. Each crystal was relaxed beforehand in r²SCAN+rVV10 in VASP. The learned potential PET-MAD ranked its faces and endings, and with D3 chose the arrangement, and but for magnetic metals and some other magnets set the film's thinning and inner displacements and each slab's far face, which DFT holds as they are. r²SCAN+rVV10 in our DFT code (PAW, 480 eV, dipole correction) relaxed up to 6 Å on each side of the interface, and the same atoms of each slab alone, for up to three pairs of endings. The values are those of the pair with the highest work of separation less the cost of its two cuts, which is the potential's less what the bare slabs gain in DFT. Band edges are those of the unstrained bulk crystals in HSE06, plus any spin–orbit shift from r²SCAN in VASP, lined up by the atoms' potentials in each slab's middle, and followed to the interface along any field there.", "check_against_measurements": {"summary": "The valence offsets were compared with published measurements on 103 pairs, whatever face was measured, and the conduction offsets on 40, many of them derived from measured gaps. They were 0.91 and 0.93 eV off (root mean square). Half of the valence offsets were within 0.38 eV, but 19 missed by over 1 eV, and the worst by 3.9 eV. Sorted afterwards, those with a face that is said to be made neutral by a partly filled plane, or with a warning of a field, did no better than predicting no change, and those with a gap of over 6 eV were about 1.2 eV off. The work and the dipole are unchecked. About a fifth of the library was added after this comparison: most of its magnets, ordered alloys and semimetals, every crystal of over 24 atoms, and those with Pr, Nd or a noble gas.", "properties": {"valence offset": {"bar": "missed, with a mean error in a change of 0.92 eV, against a bar of 0.35 and 1.76 for predicting no change", "least_change_taken_as_resolved": "0.95 eV"}, "conduction offset": {"bar": "missed, with a mean error in a change of 0.70 eV, against a bar of 0.35 and 1.42 for predicting no change", "least_change_taken_as_resolved": "0.95 eV"}}}, "known_limit": "Our DFT code often warns that a k-mesh, which is shifted off Γ, lacks the crystal's symmetry. For 107 bulk crystals with that warning, the HSE06 gaps were within 0.1 eV of VASP's. Its effect on the slabs is untested.", "warnings": ["Nothing tests whether the two crystals would react, or whether this interface could be grown. Other faces, endings or oxygen contents can give very different values."], "caution": "Some of these results are doubtful; see the notes after them.", "substrate": {"formula": "Cs2O", "space_group": "R-3m", "lattice_lengths_A": [4.155, 4.155, 19.272], "face": "(0001)", "cells_in_the_ending": 1, "outer_planes_before_relaxing": "Cs, O at 1.5 Å", "hse06_gap_eV": 2.27, "r2scan_rvv10_gap_without_spin_orbit_coupling_eV": 1.58, "spin_orbit_coupling_included": true, "bare_ionisation_energy_eV": 2.23, "bare_electron_affinity_eV": -0.04}, "film": {"formula": "Sr3GaN3", "space_group": "P6_3/m", "lattice_lengths_A": [7.549, 7.549, 5.401], "face": "(0001)", "cells_in_the_ending": 1, "outer_planes_before_relaxing": "Sr₃GaN₃, Sr₃GaN₃ at 2.7 Å", "note": "The lattice lengths are the unstrained crystal's, and the bare levels the strained film's.", "hse06_gap_eV": 1.42, "r2scan_rvv10_gap_without_spin_orbit_coupling_eV": 0.83, "spin_orbit_coupling_included": true, "bare_ionisation_energy_eV": 3.84, "bare_electron_affinity_eV": 2.42}, "fit": "1 cell of Sr₃GaN₃(0001) on 3 of Cs₂O(0001), with [2-1-10] along [10-10], in 44.8 Å² and 90 atoms; the film is strained by −4.7% and −4.7% in the plane and +2.9% along its normal", "values": {"valence_offset_eV": -1.02, "conduction_offset_eV": -1.87, "work_of_separation_J_per_m2": 0.25, "shortest_distance_across_A": 3.66, "interface_dipole_eV": 0.59, "alignment": "staggered (type II), with the lower conduction edge in Sr₃GaN₃ and the higher valence edge in Cs₂O"}, "standard_errors": {"valence_offset_eV": 0.2, "conduction_offset_eV": 0.2, "interface_dipole_eV": 0.2}, "definitions": {"valence_offset_eV": "The film's valence edge less the substrate's.", "conduction_offset_eV": "The film's conduction edge less the substrate's.", "work_of_separation_J_per_m2": "The energy to part the interface into two relaxed slabs, with the film still strained.", "shortest_distance_across_A": "The shortest distance between an atom of the substrate and one of the film.", "interface_dipole_eV": "How far joining raises the film's levels against the substrate's, from where a common vacuum level puts them.", "standard_errors": "Rough allowances for tied endings, a field in a slab, charge in r²SCAN's bands or a semimetal's gap on the k-mesh. They aren't statistical, and leave out the method's own error."}, "search": ["the learned potential PET-MAD, with D3's dispersion, relaxed 32 placings, and has a work of separation of 0.33 J/m² for this one", "Cs₂O ends, before relaxing and in one cell of its face, in Cs, O at 1.5 Å", "Sr₃GaN₃ ends, before relaxing and in one cell of its face, in Sr₃GaN₃, Sr₃GaN₃ at 2.7 Å"], "other_endings": [], "bonding": "shortest distance across 3.66 Å (N–Cs, the film's atom first); contacts within 1.17 times their covalent radii and 0.7 Å of both atoms' shortest: N–Cs 2.2 per nm² at 3.66 Å, Sr–Cs 11.1 per nm² at 3.98–4.35 Å, Ga–Cs 4.5 per nm² at 4.03–4.25 Å", "structure": {"cell_A": [[0.0, 7.196, 0.0], [-6.232, -3.598, 0.0], [0.0, 0.0, 56.0]], "symbols": "Cs O Cs Cs O Cs Cs O Cs Cs O Cs Cs O Cs Cs O Cs Cs O Cs Cs O Cs Cs O Cs Sr Sr Sr Ga N N N Sr Sr Sr Ga N N N Sr Sr Sr Ga N N N Sr Sr Sr Ga N N N Sr Sr Sr Ga N N N Sr Sr Sr Ga N N N Sr Sr Sr Ga N N N Sr Sr Sr Ga N N N Sr Sr Sr Ga N N N", "substrate_atoms": 27, "positions_from_the_learned_potential_A": [[-2.07, 3.6, 7.27], [-4.16, 2.41, 8.82], [-2.07, 1.2, 10.28], [-4.15, 2.4, 13.6], [-2.08, 1.2, 15.11], [-4.15, 0.0, 16.63], [-2.09, 1.18, 19.82], [-4.19, 0.0, 21.28], [-4.12, 2.38, 22.83], [-4.15, 0.0, 7.27], [-0.0, 2.41, 8.82], [-4.15, 4.8, 10.28], [-0.0, 2.4, 13.6], [-4.15, -2.4, 15.11], [-6.23, -3.6, 16.63], [-4.17, -2.4, 19.83], [-0.01, 0.01, 21.23], [-6.22, -1.2, 22.84], [-6.23, 3.6, 7.27], [-2.08, -1.18, 8.82], [-6.22, 1.2, 10.28], [-2.08, -1.2, 13.6], [-0.0, 4.8, 15.11], [-2.08, 3.6, 16.63], [-0.01, 4.78, 19.83], [-2.09, 3.58, 21.23], [-2.07, -1.19, 22.82], [-1.18, 1.37, 48.61], [-3.78, 4.32, 48.61], [-6.15, 1.49, 48.61], [-3.7, -0.01, 48.73], [-3.62, 1.87, 48.58], [-2.12, -1.02, 48.59], [-5.37, -0.87, 48.59], [-2.12, 5.89, 45.87], [-5.62, -0.73, 45.87], [-3.37, 2.02, 45.87], [-5.78, 3.59, 45.91], [-5.96, 1.72, 45.9], [-1.08, 1.08, 45.9], [-4.07, 4.37, 45.89], [-1.14, 1.31, 43.11], [-3.85, 4.32, 43.11], [-6.12, 1.56, 43.11], [-3.7, -0.0, 43.11], [-3.55, 1.87, 43.11], [-2.16, -1.07, 43.11], [-5.4, -0.81, 43.11], [-2.11, 5.88, 40.33], [-5.64, -0.73, 40.33], [-3.36, 2.03, 40.33], [-5.78, 3.59, 40.33], [-5.93, 1.72, 40.33], [-1.09, 1.06, 40.33], [-4.09, 4.4, 40.33], [-1.14, 1.31, 37.55], [-3.85, 4.32, 37.55], [-6.12, 1.56, 37.55], [-3.7, -0.0, 37.55], [-3.55, 1.87, 37.55], [-2.16, -1.07, 37.55], [-5.4, -0.81, 37.55], [-2.11, 5.88, 34.77], [-5.64, -0.73, 34.77], [-3.36, 2.03, 34.77], [-5.78, 3.59, 34.77], [-5.93, 1.72, 34.77], [-1.09, 1.06, 34.77], [-4.09, 4.4, 34.77], [-1.14, 1.31, 31.99], [-3.85, 4.32, 31.99], [-6.12, 1.56, 31.99], [-3.7, -0.0, 31.99], [-3.55, 1.87, 31.99], [-2.16, -1.07, 31.99], [-5.4, -0.81, 31.99], [-2.12, 5.89, 29.25], [-5.62, -0.73, 29.25], [-3.37, 2.01, 29.25], [-5.78, 3.59, 29.19], [-5.96, 1.72, 29.18], [-1.08, 1.08, 29.18], [-4.08, 4.37, 29.19], [-1.18, 1.37, 26.54], [-3.78, 4.32, 26.54], [-6.15, 1.5, 26.55], [-3.71, -0.0, 26.28], [-3.62, 1.88, 26.41], [-2.12, -1.02, 26.42], [-5.38, -0.87, 26.41]], "relaxed_positions_A": [[-2.07, 3.6, 7.27], [-4.16, 2.41, 8.82], [-2.07, 1.2, 10.28], [-4.15, 2.4, 13.6], [-2.08, 1.2, 15.11], [-4.15, 0.0, 16.63], [-2.08, 1.2, 19.89], [-4.18, 0.01, 21.36], [-4.14, 2.37, 22.89], [-4.15, 0.0, 7.27], [-0.0, 2.41, 8.82], [-4.15, 4.8, 10.28], [0.0, 2.4, 13.6], [-4.15, -2.4, 15.11], [-6.23, -3.6, 16.63], [-4.17, -2.41, 19.9], [-0.01, 0.01, 21.38], [-6.21, -1.19, 22.89], [-6.23, 3.6, 7.27], [-2.08, -1.18, 8.82], [-6.22, 1.2, 10.28], [-2.08, -1.2, 13.6], [0.0, 4.8, 15.11], [-2.08, 3.6, 16.63], [-0.02, 4.81, 19.9], [-2.09, 3.58, 21.38], [-2.1, -1.19, 22.88], [-1.18, 1.36, 48.62], [-3.77, 4.32, 48.63], [-6.15, 1.49, 48.62], [-3.7, -0.01, 48.75], [-3.62, 1.87, 48.6], [-2.12, -1.02, 48.6], [-5.37, -0.88, 48.6], [-2.12, 5.89, 45.89], [-5.62, -0.73, 45.89], [-3.37, 2.01, 45.88], [-5.78, 3.59, 45.92], [-5.96, 1.72, 45.91], [-1.08, 1.08, 45.91], [-4.07, 4.37, 45.91], [-1.14, 1.31, 43.12], [-3.85, 4.31, 43.12], [-6.12, 1.55, 43.12], [-3.7, -0.01, 43.12], [-3.55, 1.86, 43.12], [-2.16, -1.07, 43.13], [-5.39, -0.81, 43.12], [-2.11, 5.87, 40.34], [-5.64, -0.73, 40.34], [-3.36, 2.03, 40.34], [-5.78, 3.59, 40.34], [-5.93, 1.72, 40.35], [-1.09, 1.06, 40.35], [-4.09, 4.4, 40.34], [-1.14, 1.31, 37.56], [-3.85, 4.31, 37.56], [-6.12, 1.55, 37.56], [-3.7, -0.01, 37.57], [-3.55, 1.86, 37.56], [-2.16, -1.07, 37.57], [-5.39, -0.81, 37.56], [-2.11, 5.87, 34.78], [-5.64, -0.73, 34.78], [-3.36, 2.03, 34.78], [-5.78, 3.59, 34.78], [-5.93, 1.72, 34.79], [-1.09, 1.06, 34.79], [-4.09, 4.4, 34.78], [-1.14, 1.31, 32.0], [-3.85, 4.31, 32.0], [-6.12, 1.55, 32.0], [-3.7, -0.01, 32.01], [-3.55, 1.86, 32.01], [-2.16, -1.07, 32.01], [-5.39, -0.81, 32.0], [-2.12, 5.9, 29.24], [-5.6, -0.73, 29.24], [-3.38, 2.0, 29.24], [-5.78, 3.59, 29.21], [-5.96, 1.72, 29.22], [-1.07, 1.09, 29.22], [-4.07, 4.37, 29.22], [-1.18, 1.35, 26.53], [-3.78, 4.32, 26.53], [-6.14, 1.5, 26.53], [-3.7, -0.01, 26.39], [-3.61, 1.87, 26.54], [-2.12, -1.02, 26.54], [-5.37, -0.87, 26.53]], "largest_force_eV_per_A": 0.021}, "notes_on_the_results": {"warnings": ["Alone, the slab of Cs₂O has states deep in its gap, as a face that isn't fully reconstructed does. Its bare levels, the dipole and the work may therefore be far from a real surface's.", "In the slab of Sr₃GaN₃, the elements' potentials have shifted from the bulk's by amounts that differ by 0.36 eV, and their mean places its edges.", "In r²SCAN's narrower gaps the two crystals' bands overlap, so charge that passes between them may make the offsets too small."]}, "run_times": ["structure search with the learned potential PET-MAD and D3 (90 atoms): 127 s on 16 vCPUs (AMD EPYC).", "r²SCAN+rVV10 potentials and edges of a bulk crystal in our DFT code, 2 runs (3 to 14 atoms): 3 to 10 s each on 16 vCPUs (AMD EPYC).", "HSE06 band edges of a bulk crystal in our DFT code, 2 runs (3 to 14 atoms): 13 to 19 s each on 16 vCPUs (AMD EPYC, Intel Xeon).", "r²SCAN+rVV10 relaxation of a slab in our DFT code, 2 runs (63 to 90 atoms): 222 to 356 s each on 16 vCPUs (Intel Xeon).", "r²SCAN+rVV10 single point of a slab in our DFT code, 2 runs (63 to 90 atoms): 55 to 132 s each on 16 vCPUs (AMD EPYC, Intel Xeon).", "r²SCAN+rVV10 relaxation of a slab in our DFT code (27 atoms): 127 s on 16 vCPUs (Intel Xeon).", "r²SCAN+rVV10 single point of a slab in our DFT code (27 atoms): 34 s on 16 vCPUs (AMD EPYC)."]}